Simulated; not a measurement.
{"series": "Ni in place of Mo at the dislocations of Mo", "what_changes": "the dislocation", "about": "These values are gathered from the members' own records, and the series may have further members that aren't given here. A pair of members is compared in the methods that have both. The methods disagree on it if two put it in opposite orders, each by more than any stated margin, and it's otherwise too close to tell if one is within that margin. Signs are counted likewise. A percentage is null where the mean size is within the margin. Agreement between methods doesn't show that they're right.", "quantities": [{"quantity": "the binding energy at the best place found, in eV (positive for attraction)", "methods_and_checks": ["Plane-wave PAW DFT, on periodic arrays of dislocations 1 to 4 nm apart. PBEsol relaxed the structures, or RPBE those of Fe, Co and Ni, and the other methods are single points. This kind of calculation narrowly missed its check against measurements. r²SCAN gave 9 of 13 bindings within a factor of 1.5 (median error 18%), while H in Al, N in Fe, O in Ta and Ag in Al were 36 to 70% too weak. Differences between like cases had 13 of 16 signs right, but a median error of 53%, where 50% was allowed. That covers only the hosts Al, Fe, Ni, Cu, Ag, Ta and W."], "members": [{"member": "1/2⟨111⟩ edge dislocation", "PBEsol": 1.49, "r²SCAN": 1.57, "RPBE": 1.36}, {"member": "1/2⟨111⟩ screw dislocation", "PBEsol": 0.9, "r²SCAN": 0.91, "RPBE": 0.85}, {"member": "1/2⟨111⟩ 71° mixed dislocation", "PBEsol": 1.35, "r²SCAN": 1.42, "RPBE": 1.23}, {"member": "⟨100⟩ edge dislocation", "PBEsol": 2.07, "r²SCAN": 2.11, "RPBE": 1.86}], "agreement": {"margin": 0.03, "all methods": {"on_each_member's_sign": {"agree": 4, "disagree": 0}, "on_each_pair's_order": {"agree": 6, "disagree": 0}}, "r²SCAN against PBEsol": {"on_each_member's_sign": {"agree": 4, "disagree": 0}, "on_each_pair's_order": {"agree": 6, "disagree": 0}, "mean_difference": 0.05, "mean_absolute_difference_as_percent_of_the_mean_size": 3.4, "mean_absolute_difference_in_changes_between_members_as_percent_of_their_mean_size": 6.6}, "RPBE against PBEsol": {"on_each_member's_sign": {"agree": 4, "disagree": 0}, "on_each_pair's_order": {"agree": 6, "disagree": 0}, "mean_difference": -0.127, "mean_absolute_difference_as_percent_of_the_mean_size": 8.8, "mean_absolute_difference_in_changes_between_members_as_percent_of_their_mean_size": 13.4}}}]}